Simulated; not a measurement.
{"formula": "Ag2Ga3", "space_group": "P-3m1", "property": "plasma frequency and Fermi velocity", "method": {"name": "r²SCAN", "program": "The DFT code and BoltzTraP2 26.3.1", "known_error": "In our tests on 28 metals, its plasma frequencies missed the measured ones by 13% in the median and were mostly too high, most of all in the magnets Fe and FeSn, at 1.7 and 2.6 times the measured."}, "notes": ["BoltzTraP2 interpolated the bands from 1661 irreducible k-points. The sums over the Fermi surface are at 300 K, without spin–orbit coupling. The plasma frequency is Drude's, unscreened. All electrons are taken to have one mean free path λ, which isn't calculated. Correlations that make electrons heavier are left out."], "values": {"plasma_frequency_eV": 7.92, "rms_fermi_velocity_1e5_m_per_s": 11.7, "resistivity_times_mean_free_path_1e-16_ohm_m2": 9.45, "lowest_plasma_frequency_eV": 7.75, "highest_plasma_frequency_eV": 8.25, "resistivity_times_mean_free_path_along_best_axis_1e-16_ohm_m2": 8.65, "resistivity_times_mean_free_path_along_worst_axis_1e-16_ohm_m2": 9.9}, "structure": {"cell": {"a": 4.391, "c": 5.608}, "sites": [["Ag", "2d", "1/3", "2/3", 0.1667], ["Ga", "1a", 0, 0, 0], ["Ga", "2d", "1/3", "2/3", 0.6384]], "relaxed_in": "r²SCAN", "starting_structure": "a guess, made by putting other elements into a known structure and scaling its cell"}, "ground_state": {"method": "r²SCAN", "program": "dft", "energy_above_hull_meV_per_atom": 130, "magnetic_order": "none"}, "notes_on_the_results": {"notes": ["The plasma frequency is 7.75 eV in the ab plane and 8.25 along c, with a root mean square of 7.92. On their own k-mesh, these sums have 0.33 states per eV and atom at the Fermi level.", "The resistivity times λ is 9.90 × 10⁻¹⁶ Ω m² in the ab plane and 8.65 along c, with a harmonic mean of 9.45."]}, "run_times": {"this_property": ["r²SCAN single point with band energies, 5 runs (5 atoms, 525 k-points): from 12 s (bands at 101 k-points) to 18 s (bands at 320 k-points) on 4 vCPUs (AMD EPYC), summing to 81 s.", "r²SCAN single point with band energies, 2 runs (5 atoms, 525 k-points): 7 s (bands at 606 k-points) and 13 s (bands at 1,661 k-points) on 16 vCPUs (AMD EPYC).", "BoltzTraP2, band interpolation and Boltzmann transport, 4 runs (5 atoms, 5 bands): from 8 s (101 irreducible k-points) to 18 s (1,661 irreducible k-points) on 4 vCPUs (AMD EPYC), summing to 45 s.", "Together these used 14 vCPU-minutes."]}}